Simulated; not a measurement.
{"reaction": "SiH2I2 + Br → SiHI2 + HBr", "what": "Abstraction in the gas: Br takes H from Si.", "about": "One reaction of two uncharged molecules in the gas. The first is a precursor for atomic layer or chemical vapour deposition, a fragment of one or the product of its earlier exchanges, and the other a co-reactant, etchant, by-product or radical that it may meet. Such reactions run where doses overlap, and are only analogues of those on a surface. The reaction was listed by rule, so the same pair may react faster in another way, and its molecules may never have been made. Each is taken as a monomer, though some, such as BH3 and many of Al's, dimerise. Formulas show which atoms are joined, and no multiple bonds.", "method": {"program": "PySCF 2.15.1, in Gaussian basis sets with density fitting. Elements beyond Kr have scalar-relativistic core potentials, and lighter ones no relativity.", "search": "The learned potential OrbMol-v2 searched each molecule's shapes, conformers and spins. It sought the path from random guesses with the bonds half made, and by drawing the free molecules together, and followed each saddle down on both sides. Isomers of one complex are taken to interconvert freely.", "structures": "The lowest few forms of each molecule and the lowest path's saddles were relaxed in ωB97X-D3(BJ), in def2-TZVP with def2-SVP on C and H. So were that path's intermediates, and the reactants' complex and the deepest one where the potential binds them by over 34 kJ/mol, in one whole spin. That functional also gave the harmonic vibrations (by finite differences), the dipoles, the Mayer bond orders and the Hirshfeld charges, whose free atoms are spherical, spin-restricted Hartree–Fock ones.", "energies": "Single points on those structures in def2-TZVPD, with no counterpoise correction. ωB97M-V is the main method, and each molecule has the spin that is lowest in it. Open shells are unrestricted, and so is a singlet saddle, pair's complex or molecule with a partly filled d shell, where ωB97X-D3(BJ) finds that lower. Those states were tested for stability only in that functional, from which the others start. The d⁰ molecules of Cr, Ru and Os were tested too, unless a doubt says otherwise, but are taken as open shells only where all four functionals prefer that by 8 kJ/mol or more, since exact exchange favours it. Other singlet molecules are restricted and untested. r²SCAN has no exact exchange, and usually puts barriers too low. Spin–orbit coupling is left out, but for the levels of free O, OH and halogen atoms, which are from separate first-order PBE0 runs in our DFT code.", "CCSD(T)": "On restricted Hartree–Fock orbitals with a frozen core, in def2-TZVPP, plus MP2's change on going to def2-QZVPP. It isn't extrapolated to a complete basis. Transition metals' outer s and p shells, and the d shells of Ga to Br and In to I, are correlated in these valence bases with no counterpoise correction, which overbinds their saddles and complexes (by up to 26 kJ/mol, or 39%, in a few tests in MP2).", "thermal_terms": "Ideal gases at 1 bar, of rigid rotors with unscaled harmonic vibrations, each in one conformer. The entropy of modes under about 100 cm⁻¹ is damped by Grimme's formula. All the methods share these terms.", "rates": "Transition-state theory from the free reactants over each saddle, with Eckart's tunnelling. That is in series with their meeting, as hard spheres 5 Å across, and with the products' parting, by detailed balance with such a meeting (or for a single product, with its falling apart at kT/h). They're forward rates, in the limit of high pressure, with any complex in a steady state. An error of 10 kJ/mol changes one eightfold at 300 °C. The shared entropies' error can be tenfold too, and isn't in the spread."}, "known_errors": ["Against measurements on small molecules, ωB97M-V missed three of our five marks. Its reaction enthalpies are off by 7 kJ/mol on average (8%) in 27 cases with no transition metal, which passed, and by 20 (24%) in 14 with one, which missed. Its 16 rates of abstraction are off threefold on average, which passed. Its 12 other rates are off twentyfold, and their changes between like cases by 106%, which missed. The worst are its only two of transition metals: Ti(NMe2)4 with NH3 is ten million times too slow, for no known reason, and Fe(CO)4 with H2, which changes spin, 20,000 times too fast. Its 20 activation energies are off by 7 kJ/mol (42%), which missed. In that order CCSD(T), which lacks that Ti case, is off by 6%, 16%, elevenfold, eightfold and 21%. Four more cases have no calculated rate. Nearly all the rates are of silanes and germanes, and none is of Mo, W, Ru, Rh or Ir, nor of an exchange between centres, a silylation, an addition to an oxo or a transfer of O.", "In 47 random cases with a rate, most of them small, a separate search from other random starts gave one over ten times higher in 1 (2%), by 300,000 times, and over ten times lower in 2.", "DFT refines only the potential's lowest saddle for a stage, unless that fails. "], "molecules": {"SiH2I2": {"spin": "singlet", "reacting_bonds": ["Si–H 1.48 Å, order 0.94"], "charges_e": ["Si +0.24"], "dipole_D": 0.84, "symmetry_number": 2}, "Br": {"spin": "doublet", "dipole_D": 0.0, "symmetry_number": 1}, "SiHI2": {"spin": "doublet", "dipole_D": 0.62, "symmetry_number": 1}, "HBr": {"spin": "singlet", "reacting_bonds": ["Br–H 1.42 Å, order 0.99"], "charges_e": ["Br -0.10"], "dipole_D": 0.95, "symmetry_number": 1}}, "reaction_enthalpy_at_298_K_kJ_mol": {"ωB97M-V": 8.6, "PW6B95-D3(BJ)": -7.5, "PBE0-D3(BJ)": -13.3, "r²SCAN-D4": -20.5, "CCSD(T)": 0.4, "range": "29.1 kJ/mol, 289% of their mean size", "signs": "differ"}, "of_which_zero_point_kJ_mol": -8.1, "reaction_entropy_at_298_K_J_mol_K": 32.8, "ωB97M-V_reaction_free_energy_at_1_bar_kJ_mol": {"100 °C": -3.7, "200 °C": -7.0, "300 °C": -10.2, "400 °C": -13.5}, "paths": [{"whole_spin": "doublet", "tries": 240, "path": "The lowest found. A lower one may exist.", "stages": [{"saddle_between": "the reactants' complex and the products' complex, by descents in DFT", "imaginary_mode_cm-1": "1126i", "enthalpy_over_the_free_reactants_at_298_K_kJ_mol": {"ωB97M-V": -0.4, "PW6B95-D3(BJ)": -24.0, "PBE0-D3(BJ)": -35.1, "r²SCAN-D4": -43.8, "CCSD(T)": -6.1, "range": "43.4 kJ/mol, 198% of their mean size", "signs": "too near zero to tell"}, "of_which_zero_point_kJ_mol": -14.2, "entropy_at_298_K_J_mol_K": -102.1, "parting": ["Si–H 1.76 Å, order 0.44"], "forming": ["Br–H 1.63 Å, order 0.55"], "other_bonds_between_the_two": ["Si–Br 3.39 Å, order 0.17"], "charge_on_the_first_reactants_atoms_e": 0.16, "spin_on_them": 0.59, "structure_Å": "I 0.00 0.00 0.00; Si 1.83 -1.54 -0.06; H 1.33 -2.96 0.85; H 3.02 -0.97 0.62; I 2.37 -2.28 -2.27; Br 1.00 -4.25 1.79"}]}], "rates": {"°C": [100, 200, 300, 400], "log10_rate_constant_cm3_per_molecule_and_s": {"ωB97M-V": [-11.8, -11.7, -11.6, -11.5], "PW6B95-D3(BJ)": [-9.6, -9.6, -9.7, -9.8], "PBE0-D3(BJ)": [-9.6, -9.5, -9.5, -9.5], "r²SCAN-D4": [-9.6, -9.5, -9.5, -9.4], "CCSD(T)": [-11.0, -11.0, -11.0, -11.0], "range": [2.2, 2.2, 2.1, 2.1]}, "ωB97M-V_log10_chance_per_collision": [-2.2, -2.2, -2.1, -2.0], "ωB97M-V_limited_at_300_°C_by": "a saddle", "ωB97M-V_tunnelling_factor_at_the_highest_saddle": [1.0, 1.0, 1.0, 1.0]}, "doubts": ["Some of these results are doubtful; see the notes after them."], "notes_on_the_results": {"doubts": ["Its highest saddle lies below the free reactants in electronic energy, where transition-state theory overstates the rate. No barrier was sought on the way into the complex before it."]}, "run_times": ["search over shapes, conformers and spins, with the learned potential OrbMol-v2, 3 runs (2 to 5 atoms): 11 to 14 s each on 4 vCPUs (AMD EPYC).", "ωB97X-D3(BJ) relaxations and vibrations, and single points in four functionals, in PySCF, 4 runs (1 to 5 atoms): 7 to 191 s each on 4 vCPUs (AMD EPYC).", "search for a reaction's path, with the learned potential OrbMol-v2, 2 runs (6 atoms): 78 to 144 s each on 16 vCPUs (AMD EPYC, Intel Xeon).", "ωB97X-D3(BJ) saddle search and vibrations, and single points in four functionals, in PySCF (6 atoms): 1,735 s on 8 vCPUs (Intel Xeon).", "ωB97X-D3(BJ) relaxation of a complex, in PySCF (6 atoms): 154 s on 8 vCPUs (AMD EPYC).", "CCSD(T) in a triple-zeta basis, and MP2 in that and a quadruple-zeta one, in PySCF (6 atoms): 1,432 s on 16 vCPUs (AMD EPYC).", "CCSD(T) in a triple-zeta basis, and MP2 in that and a quadruple-zeta one, in PySCF, 2 runs (4 to 5 atoms): 122 to 454 s each on 8 vCPUs (AMD EPYC).", "CCSD(T) in a triple-zeta basis, and MP2 in that and a quadruple-zeta one, in PySCF, 2 runs (1 to 2 atoms): 5 to 6 s each on 4 vCPUs (AMD EPYC)."]}